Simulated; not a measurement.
{"property": "segregation of a dopant, solute or vacancy to a planar fault", "host": "AlAs", "host_structure": "zinc-blende", "fault": "antiphase boundary on (1 1 0)", "guest": "In on a site of Al, neutral", "series": ["Guests on sites of Al at the antiphase boundary on (1 1 0) in zinc-blende AlAs"], "definition": "A segregation energy is that of the cell with the guest at a site, less that with it at the reference, 9.1 Å from the fault's middle. A negative one means that the fault binds the guest. The two elements change places across the boundary, so that as built like atoms bond, as many of each. As the clean fault relaxed, its two sides moved 0.4 Å sideways from the ideal structure's. The record is for this charge alone, which needn't be the stable one.", "method": "r²SCAN, with plane waves and PAW, in a fixed periodic cell of 216 sites, in which the faults lie 18 Å apart and the guest 11.4 Å from its images. The learned potential PET-MAD, which knows no charge, relaxed 20 starts, with the guest or its neighbours pushed off each site. r²SCAN relaxed every atom, from each ideal site, shaken and without symmetry. The plane waves faded out smoothly about a cutoff of 390 eV, with Gaussian smearing of 0.01 eV, and energies are taken to zero width. The k-mesh was 2×2×1, shifted off Γ. The DFT code's search for lower electronic states ran on each final structure, and included magnetic ones. HSE06 and PBEsol repeated the main sites as single points on r²SCAN's structures, at 300 and 300 eV. The structures were scaled by 0.999 for PBEsol, which brings the pure host to that functional's own volume. There is no spin–orbit coupling, and no vibration or temperature. Neighbours are listed out to 3.00 Å, or to 1.22 times the nearest one's distance if that is more.", "known_errors": "No segregation energy has been checked against a measurement. Wider or longer cells moved ten guests' energies by 0.003 eV (3%) on average, and at most by 0.019. A search with about three times the starts, and harder shakes, changed one of 32 cases drawn at random by over 0.01 eV: an interstitial H, by 0.08. None of those guests had a lone pair.", "doubts": ["Some of these results are doubtful; see the notes after them."], "segregation_energy_on_the_site_nearest_the_fault's_middle_eV": {"r2SCAN": -0.287, "HSE06": -0.252, "PBEsol": -0.266}, "agreement": "The methods agree on the sign. They span 0.035, or 13% of their mean size.", "sites": [{"height_ang": -0.99, "segregation_energy_eV": {"r2SCAN": -0.287, "HSE06": -0.252, "PBEsol": -0.266}, "r2SCAN": {"without_the_guest": {"neighbours_ang": "1 As at 2.462, 2 As at 2.484, 1 Al at 2.539"}, "neighbours_ang": "1 Al at 2.595, 1 As at 2.617, 2 As at 2.635", "move_off_the_site_ang": 0.11, "gap_on_a_mesh_that_misses_the_band_edges_eV": 1.57}}, {"height_ang": -3.05, "segregation_energy_eV": {"r2SCAN": -0.061, "HSE06": -0.059, "PBEsol": -0.058}, "r2SCAN": {"without_the_guest": {"neighbours_ang": "2 As at 2.451, 1 As at 2.470, 1 As at 2.492"}, "neighbours_ang": "2 As at 2.599, 1 As at 2.617, 1 As at 2.630", "move_off_the_site_ang": 0.02, "gap_on_a_mesh_that_misses_the_band_edges_eV": 1.56}}, {"height_ang": -5.09, "segregation_energy_eV": {"r2SCAN": 0.017}, "r2SCAN": {"without_the_guest": {"neighbours_ang": "1 As at 2.444, 3 As at 2.457"}, "neighbours_ang": "2 As at 2.596, 2 As at 2.600", "move_off_the_site_ang": 0.01, "gap_on_a_mesh_that_misses_the_band_edges_eV": 1.56}}, {"height_ang": -7.07, "segregation_energy_eV": {"r2SCAN": -0.042}, "r2SCAN": {"without_the_guest": {"neighbours_ang": "2 As at 2.458, 2 As at 2.467"}, "neighbours_ang": "2 As at 2.601, 2 As at 2.614", "move_off_the_site_ang": 0.01, "gap_on_a_mesh_that_misses_the_band_edges_eV": 1.57}}, {"height_ang": 9.09, "role": "the reference", "stands_at_eV": 0.0, "r2SCAN": {"without_the_guest": {"neighbours_ang": "2 As at 2.453, 2 As at 2.460"}, "neighbours_ang": "4 As at 2.600", "move_off_the_site_ang": 0.0, "gap_on_a_mesh_that_misses_the_band_edges_eV": 1.57}}], "relaxation_volume_at_the_reference_from_the_cell's_pressure_r2SCAN_ang3": 9.7, "clean_fault_r2SCAN": {"energy_mJ_per_m2": 978, "expansion_along_the_normal_ang": 0.1, "volume_for_each_site_ang3": 23.02}, "perfect_crystal_r2SCAN": {"space_group": "F-43m (216)", "unstrained_cell_to_which_the_indices_refer": {"a_ang": 5.679, "b_ang": 5.679, "c_ang": 5.679, "alpha": 90.0, "beta": 90.0, "gamma": 90.0}, "bulk_modulus_at_fixed_shape_and_sites_GPa": 76, "unstrained_gap_eV": 1.81}, "structures_r2SCAN": {"about": "The atoms are those nearest the guest, in Å from it, with z along the fault's normal.", "cell_ang": [[0.0, 11.358, 0.0], [-12.047, 0.0, 0.0], [0.0, 0.0, 36.341]], "at_a_height_of_-0.99_ang": ["In 0.000 0.000 0.000", "Al 0.001 -1.612 2.034", "As 0.002 -1.274 -2.286", "As -2.081 1.608 -0.163", "As 2.083 1.606 -0.163", "Al -2.015 -2.626 -2.155", "As -2.019 2.733 2.016", "Al 2.020 -2.626 -2.155", "As 2.024 2.733 2.016", "Al -4.022 0.090 -0.073", "Al 4.025 0.090 -0.073", "As 0.002 -0.222 4.048", "As 2.037 -3.002 2.016", "As -2.034 -3.003 2.016", "Al 0.002 0.218 -4.199", "Al -2.017 3.099 -2.140", "Al 2.021 3.098 -2.139"], "at_the_reference": ["In 0.000 0.000 0.000", "As 0.000 1.502 -2.121", "As 0.000 1.502 2.122", "As 2.117 -1.511 0.000", "As -2.117 -1.511 0.000", "Al 4.035 -0.003 0.000", "Al -4.035 -0.003 0.000", "Al 0.000 -0.004 -4.040", "Al 0.000 -0.004 4.040", "Al -2.025 2.865 -2.039", "Al 2.025 2.865 -2.038", "Al 2.025 2.865 2.039", "Al -2.025 2.865 2.039", "Al 2.025 -2.871 -2.036", "Al -2.025 -2.871 -2.036", "Al -2.025 -2.870 2.036", "Al 2.025 -2.870 2.036"]}, "notes_on_the_results": {"doubts": ["The two farthest sites differ by 0.042 eV, or 15% of the largest energy near the fault, so the reference is that uncertain."]}, "run_times": ["r²SCAN relaxation of the perfect crystal, in the DFT code (2 atoms): 7 s on 8 vCPUs (AMD EPYC).", "a search of a boundary's structures on the learned potential PET-MAD (36 atoms): 32 s on 16 vCPUs (AMD EPYC).", "r²SCAN relaxation of a fault, with single points of it and of the perfect crystal, in the DFT code (36 atoms): 266 s on 16 vCPUs (AMD EPYC).", "a search of a guest's sites and forms on the learned potential PET-MAD (216 atoms): 110 s on 16 vCPUs (Intel Xeon).", "r²SCAN runs of the wide cell without a guest, in the DFT code, 2 runs (216 atoms): 27 to 139 s each on 16 vCPUs (AMD EPYC, Intel Xeon).", "r²SCAN relaxation and single point of a guest at one site, in the DFT code, 5 runs (216 atoms): 381 to 1,091 s each on 16 vCPUs (Intel Xeon).", "HSE06 single points on r²SCAN's structures, in the DFT code (216 atoms): 63 s on one H100.", "PBEsol search for the perfect crystal's volume, in the DFT code (2 atoms): 4 s on 8 vCPUs (AMD EPYC).", "PBEsol single points on r²SCAN's structures, in the DFT code, 3 runs (216 atoms): 204 to 397 s each on 16 vCPUs (Intel Xeon 6975P-C, Intel Xeon Platinum 8488C)."]}